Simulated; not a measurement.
{"material": "P2₁/c La₂SiO₅(100) on R-3m Sr₂NBr(0001)", "family": "junctions of semiconductors and insulators", "design": {"substrate": "Sr2NBr", "film": "La2SiO5", "fit": 1}, "method": "One abrupt interface between two stoichiometric slabs in vacuum, at 0 K, with the film strained to the substrate. Indices are on the axes of each space group's standard setting. Each crystal was relaxed beforehand in r²SCAN+rVV10 in VASP. The learned potential PET-MAD ranked its faces and endings, and with D3 chose the arrangement, and but for magnetic metals and some other magnets set the film's thinning and inner displacements and each slab's far face, which DFT holds as they are. r²SCAN+rVV10 in our DFT code (PAW, 480 eV, dipole correction) relaxed up to 6 Å on each side of the interface, and the same atoms of each slab alone, for up to three pairs of endings. The values are those of the pair with the highest work of separation less the cost of its two cuts, which is the potential's less what the bare slabs gain in DFT. Band edges are those of the unstrained bulk crystals in HSE06, plus any spin–orbit shift from r²SCAN in VASP, lined up by the atoms' potentials in each slab's middle, and followed to the interface along any field there.", "check_against_measurements": {"summary": "The valence offsets were compared with published measurements on 103 pairs, whatever face was measured, and the conduction offsets on 40, many of them derived from measured gaps. They were 0.91 and 0.93 eV off (root mean square). Half of the valence offsets were within 0.38 eV, but 19 missed by over 1 eV, and the worst by 3.9 eV. Sorted afterwards, those with a face that is said to be made neutral by a partly filled plane, or with a warning of a field, did no better than predicting no change, and those with a gap of over 6 eV were about 1.2 eV off. The work and the dipole are unchecked. About a fifth of the library was added after this comparison: most of its magnets, ordered alloys and semimetals, every crystal of over 24 atoms, and those with Pr, Nd or a noble gas.", "properties": {"valence offset": {"bar": "missed, with a mean error in a change of 0.92 eV, against a bar of 0.35 and 1.76 for predicting no change", "least_change_taken_as_resolved": "0.95 eV"}, "conduction offset": {"bar": "missed, with a mean error in a change of 0.70 eV, against a bar of 0.35 and 1.42 for predicting no change", "least_change_taken_as_resolved": "0.95 eV"}}}, "known_limit": "Our DFT code often warns that a k-mesh, which is shifted off Γ, lacks the crystal's symmetry. For 107 bulk crystals with that warning, the HSE06 gaps were within 0.1 eV of VASP's. Its effect on the slabs is untested.", "warnings": ["Only those faces of La₂SiO₅ that have small cells were tried, so it may have one of lower energy.", "Nothing tests how far the two crystals would react in time, or whether this interface could be grown. Other faces, endings or oxygen contents can give very different values."], "caution": "Some of these results are doubtful; see the notes after them.", "substrate": {"formula": "Sr2NBr", "space_group": "R-3m", "lattice_lengths_A": [3.923, 3.923, 21.849], "face": "(0001)", "cells_in_the_ending": 2, "outer_planes_before_relaxing": "Br, Sr₂ at 2.3 Å", "on_the_relaxed_bare_face": "each element's outermost atom lies at a depth of 0.0 Å for Br, 2.1 Å for Sr and 3.4 Å for N", "hse06_gap_eV": 2.88, "r2scan_rvv10_gap_without_spin_orbit_coupling_eV": 2.2, "spin_orbit_coupling_included": true, "bare_ionisation_energy_eV": 5.75, "bare_electron_affinity_eV": 2.87}, "film": {"formula": "La2SiO5", "space_group": "P2_1/c", "lattice_lengths_A": [9.279, 7.502, 7.012], "face": "(100)", "cells_in_the_ending": 1, "outer_planes_before_relaxing": "La₂O₂, O₂ at 0.4 Å, Si₂O₂ at 1.0 Å, O₄ at 2.6 Å", "on_the_relaxed_bare_face": "each element's outermost atom lies at a depth of 0.0 Å for O, 0.2 Å for La and 0.8 Å for Si", "note": "The lattice lengths are the unstrained crystal's, and the bare levels the strained film's.", "hse06_gap_eV": 6.24, "r2scan_rvv10_gap_without_spin_orbit_coupling_eV": 5.07, "spin_orbit_coupling_included": true, "bare_ionisation_energy_eV": 5.87, "bare_electron_affinity_eV": -0.37}, "fit": "1 cell of La₂SiO₅(100) on 4 of Sr₂NBr(0001), with [001] along [1-100], in 53.3 Å² and 144 atoms; the film is strained by +4.6% and −3.1% in the plane and −0.4% along its normal", "values": {"valence_offset_eV": -0.33, "conduction_offset_eV": 3.04, "work_of_separation_J_per_m2": 0.25, "shortest_distance_across_A": 3.21, "interface_dipole_eV": -0.2, "alignment": "straddling (type I), with the lower conduction edge in Sr₂NBr and the higher valence edge in Sr₂NBr"}, "standard_errors": {}, "definitions": {"valence_offset_eV": "The film's valence edge less the substrate's.", "conduction_offset_eV": "The film's conduction edge less the substrate's.", "work_of_separation_J_per_m2": "The energy to part the interface into two relaxed slabs, with the film still strained.", "shortest_distance_across_A": "The shortest distance between an atom of the substrate and one of the film.", "interface_dipole_eV": "How far joining raises the film's levels against the substrate's, from where a common vacuum level puts them."}, "search": ["the learned potential PET-MAD, with D3's dispersion, relaxed 32 placings, and has a work of separation of 0.32 J/m² for this one", "Sr₂NBr(0001) is made neutral by a partly filled outer plane, and ends, before relaxing and in 2 cells of its face, in Br, Sr₂ at 2.3 Å", "La₂SiO₅ ends, before relaxing and in one cell of its face, in La₂O₂, O₂ at 0.4 Å, Si₂O₂ at 1.0 Å, O₄ at 2.6 Å"], "other_endings": [], "bonding": "shortest distance across 3.21 Å (O–Br, the film's atom first); contacts within 1.17 times their covalent radii and 0.7 Å of both atoms' shortest: La–Br 5.6 per nm² at 3.35–3.67 Å", "structure": {"cell_A": [[-5.885, -3.397, 0.0], [3.923, -6.795, 0.0], [0.0, 0.0, 61.44]], "symbols": "Br Sr Sr N N Sr Sr Br Br Sr Sr N N Sr Sr Br Br Sr Sr N N Sr Sr Br Br Sr Sr N N Sr Sr Br Br Sr Sr N N Sr Sr Br Br Sr Sr N N Sr Sr Br O O La La O O Si Si O O O O O O La La La La O O O O O O Si Si O O La La O O O O La La O O Si Si O O O O O O La La La La O O O O O O Si Si O O La La O O O O La La O O Si Si O O O O O O La La La La O O O O O O Si Si O O La La O O", "substrate_atoms": 48, "positions_from_the_learned_potential_A": [[-0.05, -2.29, 6.64], [-1.92, -3.37, 8.82], [-0.06, -0.03, 8.73], [1.94, -7.94, 10.15], [-3.91, -4.52, 10.1], [-3.94, -2.28, 11.43], [0.02, -2.26, 11.45], [-5.88, -3.4, 13.75], [-1.96, -3.4, 13.75], [-1.96, -1.13, 16.06], [-3.92, -4.53, 16.06], [-0.0, -2.26, 17.39], [-3.92, -2.26, 17.39], [-1.96, -3.4, 18.72], [-5.88, -3.4, 18.72], [-3.92, -4.53, 21.03], [-1.96, -1.13, 21.03], [-0.02, -2.27, 23.31], [-3.92, -2.27, 23.32], [-3.92, -6.77, 24.64], [-2.0, -3.42, 24.68], [0.04, -4.52, 25.99], [-3.98, -4.57, 25.96], [-0.13, -2.32, 28.15], [1.91, -5.69, 6.64], [0.05, -6.77, 8.82], [1.9, -3.43, 8.73], [-0.02, -4.54, 10.15], [-1.95, -7.92, 10.1], [-1.98, -5.67, 11.43], [1.98, -5.65, 11.45], [-3.92, -6.79, 13.75], [-0.0, -6.79, 13.75], [-0.0, -4.53, 16.06], [-1.96, -7.93, 16.06], [1.96, -5.66, 17.39], [-1.96, -5.66, 17.39], [-0.0, -6.79, 18.72], [-3.92, -6.79, 18.72], [-1.96, -7.93, 21.03], [-0.0, -4.53, 21.03], [1.95, -5.66, 23.31], [-1.96, -5.65, 23.32], [-5.87, -3.39, 24.65], [-0.02, -6.79, 24.65], [1.98, -7.88, 25.99], [-1.97, -7.92, 25.95], [2.06, -5.58, 28.03], [-5.37, -4.14, 54.56], [-2.2, -2.81, 54.54], [3.15, -5.58, 54.7], [-1.16, -4.9, 54.69], [-0.66, -8.12, 54.8], [0.64, -3.55, 54.8], [1.09, -2.16, 54.06], [0.76, -8.4, 54.05], [1.38, -6.86, 54.01], [-3.16, -5.78, 54.01], [0.74, -2.16, 52.43], [0.6, -8.69, 52.42], [-2.86, -8.63, 52.45], [-0.93, -5.18, 52.45], [0.99, -6.36, 51.54], [-2.93, -6.38, 51.55], [-5.1, -3.19, 51.36], [-1.26, -3.04, 51.36], [-1.19, -0.84, 50.47], [-3.15, -4.23, 50.48], [1.07, -4.14, 50.35], [-0.96, -7.42, 50.35], [-1.33, -9.53, 48.91], [-0.94, -3.41, 48.91], [0.64, -3.83, 48.81], [-0.9, -7.94, 48.81], [0.61, -8.05, 48.19], [1.3, -2.47, 48.18], [-0.88, -1.0, 48.02], [-3.14, -3.89, 48.02], [1.05, -5.05, 47.84], [-1.77, -6.99, 47.85], [-1.81, -2.48, 46.27], [-4.87, -3.93, 46.26], [0.13, -6.53, 46.09], [-3.5, -7.03, 46.09], [2.56, -6.27, 45.93], [-2.05, -5.06, 45.93], [-1.4, -3.69, 45.3], [-1.81, -9.78, 45.3], [-1.39, -8.19, 45.2], [0.19, -4.12, 45.21], [-1.79, -3.41, 43.74], [-5.67, -3.47, 43.74], [0.42, -6.66, 43.64], [-3.47, -6.72, 43.63], [-1.49, -7.8, 42.74], [0.48, -4.41, 42.74], [-1.75, -1.17, 42.62], [-3.72, -4.56, 42.62], [-3.66, -2.3, 41.72], [0.23, -2.24, 41.72], [-1.45, -5.56, 41.61], [2.43, -5.5, 41.62], [2.07, -7.56, 40.15], [-3.43, -4.84, 40.15], [-1.84, -5.27, 40.05], [2.5, -5.98, 40.05], [-1.88, -9.49, 39.43], [-1.19, -3.91, 39.42], [-3.37, -2.43, 39.27], [0.26, -1.93, 39.27], [-1.43, -6.48, 39.08], [1.63, -5.03, 39.09], [-4.3, -3.91, 37.51], [-1.47, -1.97, 37.51], [-2.35, -7.97, 37.33], [-0.1, -5.07, 37.33], [0.08, -7.7, 37.17], [1.34, -3.09, 37.17], [-3.89, -5.13, 36.55], [1.59, -7.81, 36.54], [2.01, -6.23, 36.45], [-2.3, -5.55, 36.45], [-4.31, -4.8, 35.02], [-2.31, -1.54, 35.0], [-2.02, -8.15, 34.89], [-0.07, -4.78, 34.92], [1.87, -5.8, 33.92], [-1.97, -5.93, 34.02], [-4.22, -2.61, 33.74], [-0.32, -2.61, 33.88], [-0.33, -0.41, 32.96], [-2.28, -3.83, 32.9], [1.89, -3.42, 33.12], [0.02, -7.01, 32.8], [-0.76, -8.92, 31.3], [-0.01, -3.24, 31.45], [1.61, -3.53, 31.48], [-0.04, -7.43, 31.18], [1.41, -7.9, 30.6], [-3.65, -5.66, 30.7], [3.43, -6.92, 30.68], [-1.94, -4.17, 30.63], [2.09, -5.05, 31.23], [-0.83, -6.25, 30.41]], "relaxed_positions_A": [[-0.05, -2.29, 6.64], [-1.92, -3.37, 8.82], [-0.06, -0.03, 8.73], [1.94, -7.94, 10.15], [-3.91, -4.52, 10.1], [-3.94, -2.28, 11.43], [0.02, -2.26, 11.45], [-5.88, -3.4, 13.75], [-1.96, -3.4, 13.75], [-1.96, -1.13, 16.06], [-3.92, -4.53, 16.06], [0.0, -2.26, 17.39], [-3.92, -2.26, 17.39], [-1.96, -3.4, 18.72], [-5.88, -3.4, 18.72], [-3.92, -4.53, 21.03], [-1.96, -1.13, 21.03], [-0.02, -2.28, 23.33], [-3.91, -2.27, 23.35], [-3.92, -6.78, 24.64], [-2.0, -3.42, 24.68], [0.04, -4.53, 26.02], [-3.99, -4.58, 25.98], [-0.12, -2.33, 28.14], [1.91, -5.69, 6.64], [0.05, -6.77, 8.82], [1.9, -3.43, 8.73], [-0.02, -4.54, 10.15], [-1.95, -7.92, 10.1], [-1.98, -5.67, 11.43], [1.98, -5.65, 11.45], [-3.92, -6.79, 13.75], [0.0, -6.79, 13.75], [0.0, -4.53, 16.06], [-1.96, -7.93, 16.06], [1.96, -5.66, 17.39], [-1.96, -5.66, 17.39], [0.0, -6.79, 18.72], [-3.92, -6.79, 18.72], [-1.96, -7.93, 21.03], [0.0, -4.53, 21.03], [1.95, -5.67, 23.33], [-1.96, -5.65, 23.34], [-5.87, -3.4, 24.64], [-0.01, -6.8, 24.65], [1.98, -7.89, 26.03], [-1.98, -7.93, 25.96], [2.06, -5.59, 28.03], [-5.35, -4.13, 54.63], [-2.18, -2.8, 54.61], [3.17, -5.58, 54.77], [-1.14, -4.9, 54.77], [-0.64, -8.11, 54.87], [0.66, -3.54, 54.88], [1.11, -2.16, 54.14], [0.79, -8.4, 54.13], [1.4, -6.86, 54.09], [-3.14, -5.78, 54.09], [0.76, -2.16, 52.5], [0.62, -8.69, 52.49], [-2.84, -8.63, 52.53], [-0.9, -5.18, 52.53], [1.01, -6.36, 51.62], [-2.91, -6.38, 51.62], [-5.07, -3.19, 51.44], [-1.24, -3.04, 51.44], [-1.16, -0.84, 50.55], [-3.13, -4.23, 50.55], [1.09, -4.13, 50.43], [-0.94, -7.42, 50.43], [-1.31, -9.52, 48.98], [-0.92, -3.41, 48.98], [0.67, -3.83, 48.88], [-0.88, -7.94, 48.88], [0.63, -8.05, 48.27], [1.32, -2.47, 48.25], [-0.86, -0.99, 48.1], [-3.12, -3.89, 48.1], [1.07, -5.05, 47.92], [-1.75, -6.99, 47.92], [-1.79, -2.48, 46.34], [-4.85, -3.93, 46.34], [0.15, -6.53, 46.16], [-3.47, -7.03, 46.16], [2.59, -6.26, 46.0], [-2.03, -5.05, 46.01], [-1.38, -3.69, 45.38], [-1.79, -9.77, 45.38], [-1.37, -8.19, 45.28], [0.21, -4.12, 45.28], [-1.77, -3.4, 43.82], [-5.65, -3.46, 43.81], [0.44, -6.66, 43.71], [-3.45, -6.72, 43.71], [-1.47, -7.8, 42.81], [0.5, -4.41, 42.82], [-1.73, -1.16, 42.69], [-3.7, -4.55, 42.69], [-3.64, -2.3, 41.79], [0.25, -2.24, 41.8], [-1.42, -5.56, 41.69], [2.45, -5.5, 41.69], [2.09, -7.56, 40.22], [-3.41, -4.84, 40.22], [-1.82, -5.27, 40.12], [2.52, -5.98, 40.13], [-1.86, -9.48, 39.51], [-1.17, -3.9, 39.5], [-3.35, -2.43, 39.34], [0.28, -1.93, 39.34], [-1.41, -6.48, 39.16], [1.65, -5.03, 39.16], [-4.28, -3.91, 37.58], [-1.45, -1.97, 37.58], [-2.33, -7.97, 37.41], [-0.08, -5.07, 37.4], [0.1, -7.7, 37.24], [1.37, -3.09, 37.25], [-3.87, -5.13, 36.62], [1.61, -7.81, 36.62], [2.03, -6.23, 36.52], [-2.28, -5.55, 36.53], [-4.28, -4.81, 35.08], [-2.29, -1.54, 35.06], [-2.01, -8.15, 34.92], [-0.05, -4.76, 34.95], [1.88, -5.8, 34.01], [-1.97, -5.93, 34.12], [-4.2, -2.6, 33.82], [-0.28, -2.6, 33.95], [-0.32, -0.4, 33.03], [-2.26, -3.81, 32.97], [1.93, -3.4, 33.12], [0.06, -7.03, 32.84], [-0.72, -8.94, 31.33], [0.0, -3.19, 31.48], [1.62, -3.51, 31.49], [-0.04, -7.43, 31.21], [1.4, -7.89, 30.56], [-3.68, -5.63, 30.66], [3.44, -6.95, 30.77], [-1.96, -4.14, 30.74], [2.1, -5.03, 31.19], [-0.84, -6.25, 30.47]], "largest_force_eV_per_A": 0.054}, "notes_on_the_results": {"warnings": ["Sr₂NBr's bare levels, and so the dipole, are those of its partly filled plane, and may be far from a real surface's. So may the line-up, where the crystals hardly bond."]}, "run_times": ["structure search with the learned potential PET-MAD and D3 (144 atoms): 275 s on 16 vCPUs (Intel Xeon).", "r²SCAN+rVV10 potentials and edges of a bulk crystal in our DFT code, 2 runs (4 to 32 atoms): 6 to 19 s each on 16 vCPUs (Intel Xeon).", "HSE06 band edges of a bulk crystal in our DFT code (4 atoms): 7 s on 16 vCPUs (AMD EPYC).", "HSE06 band edges of a bulk crystal in our DFT code (32 atoms): 12 s on 60 vCPUs (AMD EPYC).", "r²SCAN+rVV10 relaxation of a slab in our DFT code, 3 runs (48 to 144 atoms): 84 to 1,930 s each on 16 vCPUs (Intel Xeon).", "r²SCAN+rVV10 single point of a slab in our DFT code, 3 runs (48 to 144 atoms): 33 to 707 s each on 16 vCPUs (Intel Xeon)."]}